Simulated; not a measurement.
{"series": "Adsorption of fluorinating gases on chlorinated rutile TiO₂(110), with 2.6 terminal Cl and 2.6 bridging Cl per nm²", "what_changes": "the gas", "about": "These values are gathered from the members' own records, and the series may have further members that aren't given here. A pair of members is compared in the methods that have both. The methods disagree on it if two put it in opposite orders, each by more than any stated margin, and it's otherwise too close to tell if one is within that margin. Signs are counted likewise. A percentage is null where the mean size is within the margin. Agreement between methods doesn't show that they're right.", "quantities": [{"quantity": "adsorption energy, in eV", "methods_and_checks": ["Plane-wave PAW DFT, with one adsorbate in a periodic slab's cell. A learned potential proposed the poses, r²SCAN+rVV10 relaxed the best, and the other functionals took its lowest structure, which they relaxed again on metals and left as it was elsewhere, so another form may be lower in them. Each value is for the lowest structure found in which the adsorbate stays whole, counted from the clean slab and the free adsorbate, and is negative for binding. A member that reacted in every start, or in effect in its lowest structure, is missing. Reactions weren't searched for and no barrier was calculated, so a member with no remark on a lower product may be only metastable too. Members can also differ in their cell, as each one's coverage shows, and unlike surfaces in their slab's thickness and in how fully they're ended."], "members": [{"member": "HF", "note": "0.9 per nm²; F bonded to the surface's Ti at 2.09 Å, hydrogen-bonded; its class is unchecked against measurements", "r²SCAN+rVV10": -1.0, "rev-vdW-DF2": -0.79, "RPBE-D3": -0.57, "HSE06-D3": -0.84, "ωB97M-V": -0.88}, {"member": "F2", "note": "0.9 per nm²; F bonded to the surface's Ti at 2.42 Å; the search also met a lower product of a reaction, at -5.35 eV in r²SCAN+rVV10; its class is unchecked against measurements", "r²SCAN+rVV10": -0.33, "rev-vdW-DF2": -0.27, "RPBE-D3": -0.1, "HSE06-D3": -0.06, "ωB97M-V": -0.13}, {"member": "NF3", "note": "0.9 per nm²; F bonded to the surface's Ti at 2.38 Å; its class is unchecked against measurements", "r²SCAN+rVV10": -0.5, "rev-vdW-DF2": -0.33, "RPBE-D3": -0.15, "HSE06-D3": -0.3, "ωB97M-V": -0.46}, {"member": "SF6", "note": "0.9 per nm²; F partly bonded to the surface's Ti at 2.60 Å; its class is unchecked against measurements", "r²SCAN+rVV10": -0.5, "rev-vdW-DF2": -0.33, "RPBE-D3": -0.24, "HSE06-D3": -0.45, "ωB97M-V": -0.52}, {"member": "ClF3", "note": "0.9 per nm²; F bonded to the surface's Ti at 1.97 Å, reaching below the outermost atoms; the search also met a lower product of a reaction, at -1.65 eV in r²SCAN+rVV10; its class is unchecked against measurements", "r²SCAN+rVV10": -1.15, "rev-vdW-DF2": -1.0, "RPBE-D3": -0.72, "HSE06-D3": -0.93, "ωB97M-V": -0.97}, {"member": "XeF2", "note": "0.9 per nm²; F bonded to the surface's Ti at 2.09 Å; the search also met a lower product of a reaction, at -3.77 eV in r²SCAN+rVV10; its class is unchecked against measurements", "r²SCAN+rVV10": -1.09, "rev-vdW-DF2": -0.87, "RPBE-D3": -0.69, "HSE06-D3": -1.1, "ωB97M-V": -1.2}], "agreement": {"margin": 0.05, "all methods": {"on_each_member's_sign": {"agree": 6, "disagree": 0}, "on_each_pair's_order": {"agree": 12, "disagree": 1, "too_close_to_tell": 2}}, "rev-vdW-DF2 against r²SCAN+rVV10": {"on_each_member's_sign": {"agree": 6, "disagree": 0}, "on_each_pair's_order": {"agree": 14, "disagree": 0, "too_close_to_tell": 1}, "mean_difference": 0.163, "mean_absolute_difference_as_percent_of_the_mean_size": 21.4, "mean_absolute_difference_in_changes_between_members_as_percent_of_their_mean_size": 15.4}, "RPBE-D3 against r²SCAN+rVV10": {"on_each_member's_sign": {"agree": 6, "disagree": 0}, "on_each_pair's_order": {"agree": 12, "disagree": 0, "too_close_to_tell": 3}, "mean_difference": 0.35, "mean_absolute_difference_as_percent_of_the_mean_size": 46.0, "mean_absolute_difference_in_changes_between_members_as_percent_of_their_mean_size": 24.5}, "HSE06-D3 against r²SCAN+rVV10": {"on_each_member's_sign": {"agree": 6, "disagree": 0}, "on_each_pair's_order": {"agree": 13, "disagree": 1, "too_close_to_tell": 1}, "mean_difference": 0.148, "mean_absolute_difference_as_percent_of_the_mean_size": 19.9, "mean_absolute_difference_in_changes_between_members_as_percent_of_their_mean_size": 30.6}, "ωB97M-V against r²SCAN+rVV10": {"on_each_member's_sign": {"agree": 6, "disagree": 0}, "on_each_pair's_order": {"agree": 13, "disagree": 1, "too_close_to_tell": 1}, "mean_difference": 0.0683, "mean_absolute_difference_as_percent_of_the_mean_size": 14.7, "mean_absolute_difference_in_changes_between_members_as_percent_of_their_mean_size": 35.0}}}]}